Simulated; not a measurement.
{"material": "R32 Ni₃Se₂(10-11) on F-43m GaSb(110)", "family": "metals on semiconductors and insulators", "design": {"substrate": "GaSb", "film": "Ni3Se2", "fit": 1}, "method": "One abrupt interface between two stoichiometric slabs in vacuum, at 0 K, with the film strained to the substrate. Indices are on the axes of each space group's standard setting. Each crystal was relaxed beforehand in r²SCAN+rVV10 in VASP. The learned potential PET-MAD ranked its faces and endings, and with D3 chose the arrangement, and but for magnetic metals and some other magnets set the film's thinning and inner displacements and each slab's far face, which DFT holds as they are. r²SCAN+rVV10 in our DFT code (PAW, 480 eV, dipole correction) relaxed up to 6 Å on each side of the interface, and the same atoms of each slab alone, for up to three pairs of endings. The values are those of the pair with the highest work of separation less the cost of its two cuts, which is the potential's less what the bare slabs gain in DFT. Band edges are those of the unstrained bulk crystals in HSE06, plus any spin–orbit shift from r²SCAN in VASP, lined up by the atoms' potentials in each slab's middle, and followed to the interface along any field there.", "check_against_measurements": {"summary": "The barriers were compared with published measurements on 249 pairs, whatever face was measured and with a pair's two barriers related by its measured gap, and were 0.45 eV off for electrons and 0.53 for holes (root mean square), with the largest misses on wide gaps. Their differences between two substrates under one metal beat predicting none, though for electrons only narrowly without the gaps of over 5 eV, but those between two metals on one substrate didn't: they were 0.44 eV off against 0.38, though 70% of those measured at 0.2 eV or more had the right sign. The works were compared with those of 62 pairs, mostly from liquid drops on ceramics or glass and then raised by 28% (the median by which the solid metals' calculated surface energies exceed their liquids' measured surface tensions), and were 0.76 J/m² too high on average, most of all on nitrides, SiC and diamond, and their differences were worse than predicting none (1.04 against 0.54 J/m²). The dipole is unchecked. Where two metals' barriers were calculated to differ by 0.65 eV or more, the measured difference was typically a third of that, so a ranking of metals is the calculation's, and may not hold in real contacts. The 25 electron barriers that were calculated at 0.6 eV or less, with 1.5 eV or more for holes, were 0.5 eV too low on average. About a fifth of the library was added after this comparison: most of its magnets, ordered alloys and semimetals, every crystal of over 24 atoms, and those with Pr, Nd or a noble gas. Eleven electron barriers with those metals, seven of them Cr's, were then 0.77 eV off, or 0.43 without Cr on BN, which was 2.2 eV too low. Three more were stopped unfinished.", "properties": {"electron barrier": {"bar": "missed, with an error in a change of substrate of 0.63 eV, against a bar of 0.40 and 1.31 for predicting no change", "least_change_taken_as_resolved": "0.65 eV"}, "hole barrier": {"bar": "missed, with an error in a change of substrate of 0.80 eV, against a bar of 0.40 and 1.71 for predicting no change", "least_change_taken_as_resolved": "0.8 eV"}}, "failed": {"a barrier's change between two metals on one substrate": "an error of 0.44 eV, against a bar of 0.40 and 0.38 for predicting no change", "work of separation": "an error in a change of 1.04 J/m², against a bar of 0.45 and 0.54 for predicting no change"}}, "known_limit": "Against measurements of liquid metals on crystals with a gap, this method's works of separation did worse than predicting no change. They are those of ideal, clean faces, and can be many times the measured ones, above all on diamond, SiC and nitrides. Our DFT code often warns that a k-mesh, which is shifted off Γ, lacks the crystal's symmetry. For 107 bulk crystals with that warning, the HSE06 gaps were within 0.1 eV of VASP's. Its effect on the slabs is untested.", "warnings": ["Nothing tests how far the two crystals would react in time, or whether this interface could be grown. Other faces, endings or oxygen contents can give very different values."], "substrate": {"formula": "GaSb", "space_group": "F-43m", "lattice_lengths_A": [6.11, 6.11, 6.11], "face": "(110)", "cells_in_the_ending": 1, "outer_planes_before_relaxing": "GaSb, GaSb at 2.2 Å", "on_the_relaxed_bare_face": "each element's outermost atom lies at a depth of 0.0 Å for Sb and 0.8 Å for Ga", "hse06_gap_eV": 0.61, "r2scan_rvv10_gap_without_spin_orbit_coupling_eV": 0.49, "spin_orbit_coupling_included": true, "bare_ionisation_energy_eV": 4.56, "bare_electron_affinity_eV": 3.95}, "film": {"formula": "Ni3Se2", "space_group": "R32", "lattice_lengths_A": [5.96, 5.96, 7.173], "face": "(10-11)", "cells_in_the_ending": 1, "outer_planes_before_relaxing": "NiSe, Ni at 1.1 Å, NiSe at 2.1 Å", "on_the_relaxed_bare_face": "each element's outermost atom lies at a depth of 0.0 Å for Se and 0.3 Å for Ni", "note": "The lattice lengths are the unstrained crystal's, and the bare levels the strained film's.", "bare_work_function_eV": 4.63}, "fit": "3 cells of Ni₃Se₂(10-11) on 2 of GaSb(110), with [1-10-1] along [1-10], in 52.8 Å² and 89 atoms; the film is strained by +3.2% and −2.8% in the plane and +0.1% along its normal", "values": {"electron_barrier_eV": 0.5, "hole_barrier_eV": 0.12, "work_of_separation_J_per_m2": 0.83, "shortest_distance_across_A": 2.47, "interface_dipole_eV": 0.19}, "standard_errors": {}, "definitions": {"electron_barrier_eV": "The substrate's conduction edge less the Fermi level.", "hole_barrier_eV": "The Fermi level less the substrate's valence edge.", "work_of_separation_J_per_m2": "The energy to part the interface into two relaxed slabs, with the film still strained.", "shortest_distance_across_A": "The shortest distance between an atom of the substrate and one of the film.", "interface_dipole_eV": "How far joining raises the film's levels against the substrate's, from where a common vacuum level puts them."}, "search": ["the learned potential PET-MAD, with D3's dispersion, relaxed 32 placings, and has a work of separation of 0.91 J/m² for this one", "GaSb ends, before relaxing and in one cell of its face, in GaSb, GaSb at 2.2 Å", "Ni₃Se₂ ends, before relaxing and in one cell of its face, in NiSe, Ni at 1.1 Å, NiSe at 2.1 Å", "Ni₃Se₂ is chiral, and the search may have laid it in either hand"], "other_endings": [], "bonding": "shortest distance across 2.47 Å (Ni–Sb, the film's atom first); contacts within 1.17 times their covalent radii and 0.7 Å of both atoms' shortest: Ni–Sb 3.8 per nm² at 2.47–2.56 Å, Se–Ga 3.8 per nm² at 2.57–2.66 Å", "structure": {"cell_A": [[4.32, 0.0, 0.0], [0.0, 12.219, 0.0], [0.0, 0.0, 48.0]], "symbols": "Ga Sb Ga Sb Ga Sb Ga Sb Ga Sb Ga Sb Ga Sb Ga Sb Ga Sb Ga Sb Ga Sb Ga Sb Ga Sb Ga Sb Ga Sb Ga Sb Ga Sb Ga Sb Ga Sb Ga Sb Ga Sb Ga Sb Se Ni Ni Ni Se Se Ni Ni Ni Se Se Ni Ni Ni Se Se Ni Ni Ni Se Se Ni Ni Ni Se Se Ni Ni Ni Se Se Ni Ni Ni Se Se Ni Ni Ni Se Se Ni Ni Ni Se", "substrate_atoms": 44, "positions_from_the_learned_potential_A": [[4.31, 0.46, 7.38], [2.15, 1.74, 6.6], [2.16, 3.03, 8.94], [0.0, 4.57, 9.07], [0.0, 0.01, 11.21], [2.16, 1.55, 11.17], [2.16, 3.05, 13.36], [0.0, 4.58, 13.36], [0.0, 0.0, 15.52], [2.16, 1.53, 15.52], [2.16, 3.05, 17.68], [0.0, 4.58, 17.68], [0.0, 0.0, 19.84], [2.16, 1.53, 19.84], [2.16, 3.05, 22.0], [0.0, 4.58, 22.0], [0.01, 12.12, 24.22], [2.17, 1.43, 24.11], [2.16, 3.07, 26.12], [4.32, 4.51, 26.05], [0.02, 0.55, 28.25], [2.17, 2.03, 28.5], [4.31, 6.57, 7.38], [2.15, 7.85, 6.6], [2.16, 9.14, 8.94], [0.0, 10.68, 9.07], [0.0, 6.12, 11.21], [2.16, 7.66, 11.17], [2.16, 9.16, 13.36], [0.0, 10.69, 13.36], [0.0, 6.11, 15.52], [2.16, 7.64, 15.52], [2.16, 9.16, 17.68], [0.0, 10.69, 17.68], [0.0, 6.11, 19.84], [2.16, 7.64, 19.84], [2.16, 9.16, 22.0], [0.0, 10.69, 22.0], [0.0, 6.22, 24.08], [2.16, 7.74, 24.21], [2.16, 9.14, 26.51], [4.32, 10.72, 26.52], [0.03, 5.82, 28.27], [2.19, 7.3, 28.47], [2.05, 10.8, 41.4], [1.07, 8.78, 41.08], [4.19, 10.75, 40.27], [2.04, 7.56, 39.17], [4.15, 8.69, 39.12], [2.1, 10.59, 37.11], [0.97, 8.58, 37.09], [4.22, 10.62, 36.06], [2.04, 7.53, 35.0], [4.18, 8.57, 34.98], [2.12, 10.51, 33.07], [0.97, 8.51, 32.96], [4.26, 10.58, 32.04], [2.1, 11.61, 31.08], [4.3, 8.65, 30.81], [2.05, 6.73, 41.4], [1.07, 4.7, 41.08], [4.19, 6.68, 40.27], [2.04, 3.49, 39.17], [4.15, 4.62, 39.12], [2.1, 6.52, 37.11], [0.97, 4.51, 37.09], [4.22, 6.55, 36.06], [2.05, 3.49, 34.97], [4.22, 4.51, 34.9], [2.15, 6.47, 32.88], [0.99, 4.46, 32.78], [4.27, 6.52, 31.78], [2.13, 7.74, 30.88], [4.24, 4.5, 30.54], [2.05, 2.65, 41.4], [1.07, 0.63, 41.08], [4.19, 2.61, 40.27], [2.04, 11.63, 39.17], [4.15, 0.54, 39.12], [2.1, 2.44, 37.11], [0.97, 0.43, 37.09], [4.22, 2.48, 36.06], [2.04, 11.66, 35.05], [4.17, 0.46, 34.97], [2.15, 2.44, 32.84], [0.99, 0.45, 32.99], [4.26, 2.42, 31.72], [2.07, 3.43, 30.66], [4.24, 0.26, 30.78]], "relaxed_positions_A": [[4.31, 0.46, 7.38], [2.15, 1.74, 6.6], [2.16, 3.03, 8.94], [0.0, 4.57, 9.07], [0.0, 0.01, 11.21], [2.16, 1.55, 11.17], [2.16, 3.05, 13.36], [0.0, 4.58, 13.36], [0.0, 0.0, 15.52], [2.16, 1.53, 15.52], [2.16, 3.05, 17.68], [0.0, 4.58, 17.68], [0.0, 0.0, 19.84], [2.16, 1.53, 19.84], [2.16, 3.05, 22.0], [0.0, 4.58, 22.0], [0.0, 12.11, 24.22], [2.17, 1.4, 24.09], [2.18, 3.04, 26.1], [4.34, 4.5, 26.04], [0.02, 0.54, 28.23], [2.17, 2.04, 28.51], [4.31, 6.57, 7.38], [2.15, 7.85, 6.6], [2.16, 9.14, 8.94], [0.0, 10.68, 9.07], [0.0, 6.12, 11.21], [2.16, 7.66, 11.17], [2.16, 9.16, 13.36], [0.0, 10.69, 13.36], [0.0, 6.11, 15.52], [2.16, 7.64, 15.52], [2.16, 9.16, 17.68], [0.0, 10.69, 17.68], [0.0, 6.11, 19.84], [2.16, 7.64, 19.84], [2.16, 9.16, 22.0], [0.0, 10.69, 22.0], [0.0, 6.23, 24.08], [2.16, 7.74, 24.22], [2.16, 9.13, 26.53], [4.32, 10.71, 26.52], [0.03, 5.82, 28.26], [2.18, 7.28, 28.48], [2.03, 10.84, 41.42], [1.04, 8.81, 41.1], [4.17, 10.79, 40.29], [2.02, 7.6, 39.19], [4.13, 8.73, 39.14], [2.08, 10.63, 37.13], [0.94, 8.62, 37.11], [4.2, 10.66, 36.08], [2.02, 7.55, 35.03], [4.16, 8.61, 35.0], [2.11, 10.54, 33.1], [0.98, 8.53, 32.98], [4.23, 10.6, 32.07], [2.07, 11.57, 31.08], [4.3, 8.66, 30.84], [2.03, 6.76, 41.42], [1.04, 4.74, 41.1], [4.17, 6.72, 40.29], [2.02, 3.52, 39.19], [4.13, 4.65, 39.14], [2.08, 6.55, 37.13], [0.94, 4.54, 37.11], [4.2, 6.59, 36.08], [2.04, 3.51, 35.0], [4.21, 4.54, 34.92], [2.15, 6.49, 32.91], [1.01, 4.47, 32.8], [4.28, 6.54, 31.82], [2.13, 7.74, 30.91], [4.24, 4.53, 30.58], [2.03, 2.69, 41.42], [1.04, 0.67, 41.1], [4.17, 2.64, 40.29], [2.02, 11.67, 39.19], [4.13, 0.58, 39.14], [2.08, 2.48, 37.13], [0.94, 0.47, 37.11], [4.2, 2.51, 36.08], [2.02, 11.69, 35.08], [4.16, 0.5, 34.98], [2.16, 2.47, 32.86], [0.99, 0.47, 32.99], [4.26, 2.44, 31.72], [2.08, 3.43, 30.66], [4.22, 0.26, 30.79]], "largest_force_eV_per_A": 0.011}, "run_times": ["structure search with the learned potential PET-MAD and D3 (89 atoms): 157 s on 16 vCPUs (AMD EPYC).", "r²SCAN+rVV10 potentials and edges of a bulk crystal in our DFT code (2 atoms): 4 s on 16 vCPUs (AMD EPYC).", "HSE06 band edges of a bulk crystal in our DFT code (2 atoms): 8 s on 16 vCPUs (AMD EPYC).", "r²SCAN+rVV10 relaxation of a slab in our DFT code, 3 runs (44 to 89 atoms): 65 to 217 s each on 16 vCPUs (AMD EPYC, Intel Xeon).", "r²SCAN+rVV10 single point of a slab in our DFT code, 3 runs (44 to 89 atoms): 58 to 284 s each on 16 vCPUs (AMD EPYC, Intel Xeon)."]}